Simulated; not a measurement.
{"material": "P-3m1 La₂O₃(0001) on Fm-3m PbSe(111)", "family": "junctions of semiconductors and insulators", "design": {"substrate": "PbSe", "film": "La2O3", "fit": 1}, "method": "One abrupt interface between two stoichiometric slabs in vacuum, at 0 K, with the film strained to the substrate. Indices are on the axes of each space group's standard setting. Each crystal was relaxed beforehand in r²SCAN+rVV10 in VASP. The learned potential PET-MAD ranked its faces and endings, and with D3 chose the arrangement, and but for magnetic metals and some other magnets set the film's thinning and inner displacements and each slab's far face, which DFT holds as they are. r²SCAN+rVV10 in our DFT code (PAW, 480 eV, dipole correction) relaxed up to 6 Å on each side of the interface, and the same atoms of each slab alone, for up to three pairs of endings. The values are those of the pair with the highest work of separation less the cost of its two cuts, which is the potential's less what the bare slabs gain in DFT. Band edges are those of the unstrained bulk crystals in HSE06, plus any spin–orbit shift, lined up by the atoms' potentials in each slab's middle, and followed to the interface along any field there. The spin–orbit shifts of PbSe are HSE06's own, on that build. They're how far the whole zone's edges move, against the mean potential, when the coupling is turned on. The spin–orbit shifts of La₂O₃ are from r²SCAN in VASP.", "check_against_measurements": {"summary": "The valence offsets were compared with published measurements on 103 pairs, whatever face was measured, and the conduction offsets on 40, many of them derived from measured gaps. They were 0.91 and 0.93 eV off (root mean square). Half of the valence offsets were within 0.38 eV, but 19 missed by over 1 eV, and the worst by 3.9 eV. Sorted afterwards, those with a face that is said to be made neutral by a partly filled plane, or with a warning of a field, did no better than predicting no change, and those with a gap of over 6 eV were about 1.2 eV off. The work and the dipole are unchecked. About a fifth of the library was added after this comparison: most of its magnets, ordered alloys and semimetals, every crystal of over 24 atoms, and those with Pr, Nd or a noble gas.", "properties": {"valence offset": {"bar": "missed, with a mean error in a change of 0.92 eV, against a bar of 0.35 and 1.76 for predicting no change", "least_change_taken_as_resolved": "0.95 eV"}, "conduction offset": {"bar": "missed, with a mean error in a change of 0.70 eV, against a bar of 0.35 and 1.42 for predicting no change", "least_change_taken_as_resolved": "0.95 eV"}}}, "known_limit": "Our DFT code often warns that a k-mesh, which is shifted off Γ, lacks the crystal's symmetry. For 107 bulk crystals with that warning, the HSE06 gaps were within 0.1 eV of VASP's. Its effect on the slabs is untested.", "warnings": ["Nothing tests how far the two crystals would react in time, or whether this interface could be grown. Other faces, endings or oxygen contents can give very different values."], "caution": "Some of these results are doubtful; see the notes after them.", "substrate": {"formula": "PbSe", "space_group": "Fm-3m", "lattice_lengths_A": [6.145, 6.145, 6.145], "face": "(111)", "cells_in_the_ending": 2, "outer_planes_before_relaxing": "Pb, Se₂ at 1.8 Å", "on_the_relaxed_bare_face": "each element's outermost atom lies at a depth of 0.0 Å for Pb and 1.3 Å for Se", "hse06_gap_eV": 0.15, "r2scan_rvv10_gap_without_spin_orbit_coupling_eV": 0.57, "spin_orbit_coupling_included": true, "bare_ionisation_energy_eV": 4.07, "bare_electron_affinity_eV": 3.92}, "film": {"formula": "La2O3", "space_group": "P-3m1", "lattice_lengths_A": [3.924, 3.924, 6.077], "face": "(0001)", "cells_in_the_ending": 1, "outer_planes_before_relaxing": "O, La at 0.7 Å, O at 2.1 Å", "on_the_relaxed_bare_face": "each element's outermost atom lies at a depth of 0.0 Å for O and 0.7 Å for La", "note": "The lattice lengths are the unstrained crystal's, and the bare levels the strained film's.", "hse06_gap_eV": 5.27, "r2scan_rvv10_gap_without_spin_orbit_coupling_eV": 4.18, "spin_orbit_coupling_included": true, "bare_ionisation_energy_eV": 6.86, "bare_electron_affinity_eV": 1.58}, "fit": "8 cells of La₂O₃(0001) on 6 of PbSe(111), with [11-20] along [11-2], in 98.1 Å² and 204 atoms; the film is strained by −4.1% and −4.1% in the plane and +5.2% along its normal", "values": {"valence_offset_eV": -3.03, "conduction_offset_eV": 2.09, "work_of_separation_J_per_m2": 0.25, "shortest_distance_across_A": 2.81, "interface_dipole_eV": -0.25, "alignment": "straddling (type I), with the lower conduction edge in PbSe and the higher valence edge in PbSe"}, "standard_errors": {}, "definitions": {"valence_offset_eV": "The film's valence edge less the substrate's.", "conduction_offset_eV": "The film's conduction edge less the substrate's.", "work_of_separation_J_per_m2": "The energy to part the interface into two relaxed slabs, with the film still strained.", "shortest_distance_across_A": "The shortest distance between an atom of the substrate and one of the film.", "interface_dipole_eV": "How far joining raises the film's levels against the substrate's, from where a common vacuum level puts them."}, "search": ["the learned potential PET-MAD, with D3's dispersion, relaxed 32 placings, and has a work of separation of 0.34 J/m² for this one", "PbSe(111) is made neutral by a partly filled outer plane, and ends, before relaxing and in 2 cells of its face, in Pb, Se₂ at 1.8 Å", "La₂O₃ ends, before relaxing and in one cell of its face, in O, La at 0.7 Å, O at 2.1 Å"], "other_endings": [], "bonding": "shortest distance across 2.81 Å (O–Pb, the film's atom first); contacts within 1.17 times their covalent radii and 0.7 Å of both atoms' shortest: La–Pb 2.0 per nm² at 3.55–3.66 Å", "structure": {"cell_A": [[-6.518, -3.763, 0.0], [6.518, -11.289, 0.0], [0.0, 0.0, 57.6]], "symbols": "Pb Se Se Pb Pb Se Se Pb Pb Se Se Pb Pb Se Se Pb Pb Se Se Pb Pb Se Se Pb Pb Se Se Pb Pb Se Se Pb Pb Se Se Pb Pb Se Se Pb Pb Se Se Pb Pb Se Se Pb Pb Se Se Pb Pb Se Se Pb Pb Se Se Pb Pb Se Se Pb Pb Se Se Pb Pb Se Se Pb Pb Se Se Pb Pb Se Se Pb Pb Se Se Pb O La O La O O La O La O O La O La O O La O La O O La O La O O La O La O O La O La O O La O La O O La O La O O La O La O O La O La O O La O La O O La O La O O La O La O O La O La O O La O La O O La O La O O La O La O O La O La O O La O La O O La O La O O La O La O O La O La O O La O La O", "substrate_atoms": 84, "positions_from_the_learned_potential_A": [[2.07, -8.84, 6.81], [0.06, -9.99, 8.3], [2.08, -6.32, 8.18], [4.33, -7.54, 10.12], [-0.06, -7.55, 9.98], [2.23, -8.75, 11.87], [-2.22, -8.81, 11.81], [-0.0, -10.03, 13.62], [2.17, -6.27, 13.62], [4.35, -7.53, 15.39], [-0.0, -7.53, 15.39], [2.17, -8.78, 17.16], [-2.17, -8.78, 17.16], [-0.0, -10.03, 18.94], [2.17, -6.27, 18.94], [4.35, -7.53, 20.71], [-0.0, -7.53, 20.71], [2.17, -8.78, 22.49], [-2.17, -8.78, 22.49], [-0.0, -10.03, 24.26], [2.17, -6.27, 24.26], [-2.13, -11.3, 26.05], [-0.06, -7.58, 26.04], [2.25, -8.73, 28.01], [-2.13, -8.74, 27.7], [0.07, -10.16, 29.62], [1.94, -6.41, 29.97], [-0.24, -7.68, 30.97], [-0.1, -5.08, 6.81], [-2.11, -6.23, 8.3], [-0.09, -2.56, 8.18], [2.16, -3.78, 10.12], [-2.23, -3.79, 9.98], [0.05, -4.98, 11.87], [-4.4, -5.05, 11.81], [-2.17, -6.27, 13.62], [-0.0, -2.51, 13.62], [2.17, -3.76, 15.39], [-2.17, -3.76, 15.39], [-0.0, -5.02, 17.16], [-4.35, -5.02, 17.16], [-2.17, -6.27, 18.94], [-0.0, -2.51, 18.94], [2.17, -3.76, 20.71], [-2.17, -3.76, 20.71], [-0.0, -5.02, 22.49], [-4.35, -5.02, 22.49], [-2.17, -6.27, 24.26], [-0.0, -2.51, 24.26], [-4.29, -7.49, 26.03], [-2.18, -3.79, 26.0], [0.09, -4.99, 28.0], [-4.34, -5.0, 27.73], [-2.24, -6.21, 29.36], [-0.01, -2.47, 29.58], [-2.03, -3.75, 30.95], [-2.28, -1.32, 6.81], [2.24, -13.75, 8.3], [4.26, -10.09, 8.18], [-0.01, -0.01, 10.12], [2.11, -11.32, 9.98], [4.4, -12.51, 11.87], [-0.05, -12.57, 11.81], [2.17, -13.8, 13.62], [4.35, -10.03, 13.62], [-0.0, -0.0, 15.39], [2.17, -11.29, 15.39], [-2.17, -1.25, 17.16], [-0.0, -12.54, 17.16], [2.17, -13.8, 18.94], [4.35, -10.03, 18.94], [-0.0, -0.0, 20.71], [2.17, -11.29, 20.71], [-2.17, -1.25, 22.49], [-0.0, -12.54, 22.49], [-4.35, -2.51, 24.26], [4.35, -10.03, 24.26], [6.49, -11.27, 25.98], [2.15, -11.27, 25.99], [4.42, -12.5, 27.91], [0.01, -12.56, 27.72], [2.24, -13.76, 29.86], [4.43, -10.02, 29.51], [2.38, -11.16, 30.99], [-4.6, -6.17, 50.79], [0.83, -4.28, 50.06], [-3.51, -8.04, 48.46], [-4.6, -6.17, 46.89], [0.83, -4.28, 46.15], [-4.6, -6.17, 44.38], [0.83, -4.29, 43.65], [-3.51, -8.05, 42.08], [-4.6, -6.17, 40.5], [0.83, -4.29, 39.77], [-4.6, -6.17, 38.01], [0.85, -4.29, 37.26], [-3.53, -8.06, 35.66], [-4.63, -6.18, 34.03], [0.77, -4.3, 33.35], [1.92, -13.69, 50.79], [-5.69, -4.28, 50.06], [-3.51, -4.28, 48.46], [1.92, -13.69, 46.89], [-5.69, -4.28, 46.15], [1.92, -13.69, 44.38], [-5.68, -4.29, 43.65], [-3.51, -4.29, 42.08], [1.92, -13.69, 40.5], [-5.69, -4.29, 39.77], [1.91, -13.7, 38.01], [-5.68, -4.29, 37.26], [-3.53, -4.26, 35.68], [1.91, -13.71, 34.06], [-5.69, -4.29, 33.35], [-1.34, -4.28, 50.79], [-2.43, -6.17, 50.06], [-0.25, -6.16, 48.46], [-1.34, -4.29, 46.89], [-2.43, -6.17, 46.15], [-1.34, -4.29, 44.38], [-2.43, -6.17, 43.65], [-0.25, -6.17, 42.08], [-1.34, -4.29, 40.5], [-2.43, -6.17, 39.77], [-1.34, -4.29, 37.98], [-2.44, -6.17, 37.29], [-0.24, -6.17, 35.7], [-1.35, -4.3, 34.26], [-2.41, -6.16, 33.41], [5.18, -11.81, 50.79], [-2.43, -2.4, 50.06], [-0.25, -2.4, 48.46], [5.17, -11.81, 46.89], [-2.43, -2.4, 46.15], [5.18, -11.81, 44.38], [-2.43, -2.4, 43.65], [-0.25, -2.4, 42.08], [5.18, -11.81, 40.5], [-2.43, -2.4, 39.77], [5.18, -11.81, 38.01], [-2.44, -2.39, 37.28], [-0.24, -2.39, 35.67], [5.19, -11.8, 34.1], [-2.41, -2.4, 33.31], [-1.34, -11.81, 50.79], [4.09, -9.93, 50.06], [-0.25, -13.68, 48.46], [-1.34, -11.81, 46.89], [4.09, -9.93, 46.15], [-1.34, -11.81, 44.38], [4.09, -9.93, 43.65], [-0.25, -13.69, 42.08], [-1.34, -11.81, 40.5], [4.09, -9.93, 39.77], [-1.34, -11.81, 38.01], [4.1, -9.93, 37.27], [-0.26, -13.7, 35.66], [-1.35, -11.82, 34.0], [4.04, -9.95, 33.36], [-1.34, -8.05, 50.79], [-2.43, -9.93, 50.06], [-0.25, -9.92, 48.46], [-1.34, -8.05, 46.89], [-2.43, -9.93, 46.15], [-1.34, -8.05, 44.38], [-2.43, -9.93, 43.65], [-0.25, -9.93, 42.08], [-1.34, -8.05, 40.5], [-2.43, -9.93, 39.77], [-1.35, -8.05, 37.99], [-2.43, -9.95, 37.25], [-0.25, -9.93, 35.7], [-1.36, -8.04, 34.22], [-2.39, -9.9, 33.36], [1.92, -9.93, 50.79], [0.83, -11.81, 50.06], [3.01, -11.8, 48.46], [1.92, -9.93, 46.89], [0.83, -11.81, 46.15], [1.92, -9.93, 44.38], [0.83, -11.81, 43.65], [3.01, -11.81, 42.08], [1.92, -9.93, 40.5], [0.83, -11.81, 39.77], [1.92, -9.93, 37.98], [0.82, -11.82, 37.27], [3.02, -11.83, 35.69], [1.92, -9.92, 34.26], [0.85, -11.8, 33.37], [1.92, -6.17, 50.79], [0.83, -8.05, 50.06], [3.01, -8.04, 48.46], [1.92, -6.17, 46.89], [0.83, -8.05, 46.15], [1.92, -6.17, 44.38], [0.83, -8.05, 43.65], [3.01, -8.05, 42.08], [1.92, -6.17, 40.5], [0.83, -8.05, 39.77], [1.92, -6.17, 38.01], [0.83, -8.04, 37.29], [3.03, -8.04, 35.66], [1.94, -6.15, 33.96], [0.84, -8.09, 33.34]], "relaxed_positions_A": [[2.07, -8.84, 6.81], [0.06, -9.99, 8.3], [2.08, -6.32, 8.18], [4.33, -7.54, 10.12], [-0.06, -7.55, 9.98], [2.23, -8.75, 11.87], [-2.22, -8.81, 11.81], [0.0, -10.03, 13.62], [2.17, -6.27, 13.62], [4.35, -7.53, 15.39], [0.0, -7.53, 15.39], [2.17, -8.78, 17.16], [-2.17, -8.78, 17.16], [0.0, -10.03, 18.94], [2.17, -6.27, 18.94], [4.35, -7.53, 20.71], [0.0, -7.53, 20.71], [2.17, -8.78, 22.49], [-2.17, -8.78, 22.49], [0.0, -10.03, 24.26], [2.17, -6.27, 24.26], [-2.16, -11.29, 26.05], [-0.06, -7.56, 26.03], [2.25, -8.74, 27.9], [-2.17, -8.77, 27.71], [0.04, -10.11, 29.66], [2.07, -6.34, 29.74], [-0.09, -7.55, 30.9], [-0.1, -5.08, 6.81], [-2.11, -6.23, 8.3], [-0.09, -2.56, 8.18], [2.16, -3.78, 10.12], [-2.23, -3.79, 9.98], [0.05, -4.98, 11.87], [-4.4, -5.05, 11.81], [-2.17, -6.27, 13.62], [0.0, -2.51, 13.62], [2.17, -3.76, 15.39], [-2.17, -3.76, 15.39], [0.0, -5.02, 17.16], [-4.35, -5.02, 17.16], [-2.17, -6.27, 18.94], [0.0, -2.51, 18.94], [2.17, -3.76, 20.71], [-2.17, -3.76, 20.71], [0.0, -5.02, 22.49], [-4.35, -5.02, 22.49], [-2.17, -6.27, 24.26], [0.0, -2.51, 24.26], [-4.32, -7.53, 26.05], [-2.2, -3.79, 26.0], [0.07, -4.99, 27.91], [-4.35, -5.01, 27.7], [-2.27, -6.26, 29.44], [-0.03, -2.5, 29.57], [-2.09, -3.77, 30.89], [-2.28, -1.32, 6.81], [2.24, -13.75, 8.3], [4.26, -10.09, 8.18], [-0.01, -0.01, 10.12], [2.11, -11.32, 9.98], [4.4, -12.51, 11.87], [-0.05, -12.57, 11.81], [2.17, -13.8, 13.62], [4.35, -10.03, 13.62], [0.0, 0.0, 15.39], [2.17, -11.29, 15.39], [-2.17, -1.25, 17.16], [0.0, -12.54, 17.16], [2.17, -13.8, 18.94], [4.35, -10.03, 18.94], [0.0, 0.0, 20.71], [2.17, -11.29, 20.71], [-2.17, -1.25, 22.49], [0.0, -12.54, 22.49], [-4.35, -2.51, 24.26], [4.35, -10.03, 24.26], [6.51, -11.27, 26.01], [2.14, -11.29, 26.0], [4.43, -12.5, 27.85], [0.01, -12.54, 27.69], [2.2, -13.79, 29.72], [4.4, -10.02, 29.48], [2.36, -11.21, 30.92], [-4.55, -6.15, 50.91], [0.88, -4.27, 50.17], [-3.46, -8.02, 48.58], [-4.56, -6.15, 47.01], [0.88, -4.27, 46.26], [-4.55, -6.15, 44.49], [0.88, -4.27, 43.77], [-3.47, -8.03, 42.19], [-4.56, -6.15, 40.62], [0.87, -4.27, 39.89], [-4.56, -6.15, 38.1], [0.89, -4.27, 37.34], [-3.48, -8.03, 35.77], [-4.55, -6.16, 34.12], [0.84, -4.28, 33.49], [1.96, -13.67, 50.91], [-5.64, -4.27, 50.17], [-3.46, -4.26, 48.58], [1.96, -13.68, 47.01], [-5.64, -4.27, 46.26], [1.96, -13.68, 44.49], [-5.64, -4.27, 43.77], [-3.47, -4.27, 42.19], [1.96, -13.68, 40.62], [-5.64, -4.27, 39.89], [1.96, -13.68, 38.1], [-5.64, -4.27, 37.34], [-3.48, -4.26, 35.79], [1.96, -13.68, 34.21], [-5.63, -4.26, 33.5], [-1.3, -4.27, 50.91], [-2.38, -6.15, 50.17], [-0.21, -6.14, 48.58], [-1.3, -4.27, 47.01], [-2.38, -6.15, 46.26], [-1.3, -4.27, 44.49], [-2.38, -6.15, 43.77], [-0.21, -6.15, 42.19], [-1.3, -4.27, 40.62], [-2.38, -6.15, 39.89], [-1.29, -4.27, 38.07], [-2.39, -6.15, 37.37], [-0.2, -6.15, 35.8], [-1.29, -4.27, 34.31], [-2.35, -6.14, 33.53], [5.22, -11.79, 50.91], [-2.38, -2.39, 50.17], [-0.21, -2.38, 48.58], [5.22, -11.8, 47.01], [-2.38, -2.38, 46.26], [5.22, -11.79, 44.49], [-2.38, -2.39, 43.77], [-0.21, -2.39, 42.19], [5.22, -11.79, 40.62], [-2.38, -2.39, 39.89], [5.22, -11.79, 38.1], [-2.39, -2.38, 37.37], [-0.21, -2.38, 35.78], [5.23, -11.79, 34.18], [-2.38, -2.38, 33.47], [-1.3, -11.79, 50.91], [4.13, -9.91, 50.17], [-0.21, -13.67, 48.58], [-1.3, -11.8, 47.01], [4.13, -9.91, 46.26], [-1.3, -11.79, 44.49], [4.14, -9.91, 43.77], [-0.21, -13.68, 42.19], [-1.3, -11.79, 40.62], [4.13, -9.91, 39.89], [-1.3, -11.79, 38.1], [4.15, -9.91, 37.36], [-0.22, -13.68, 35.78], [-1.31, -11.79, 34.14], [4.1, -9.92, 33.52], [-1.3, -8.03, 50.91], [-2.38, -9.91, 50.17], [-0.21, -9.9, 48.58], [-1.3, -8.03, 47.01], [-2.38, -9.91, 46.26], [-1.3, -8.03, 44.49], [-2.38, -9.91, 43.77], [-0.21, -9.91, 42.19], [-1.3, -8.03, 40.62], [-2.38, -9.91, 39.89], [-1.3, -8.03, 38.08], [-2.39, -9.92, 37.34], [-0.22, -9.91, 35.8], [-1.29, -8.02, 34.28], [-2.35, -9.87, 33.5], [1.96, -9.91, 50.91], [0.88, -11.79, 50.17], [3.05, -11.79, 48.58], [1.96, -9.91, 47.01], [0.88, -11.79, 46.26], [1.96, -9.91, 44.49], [0.88, -11.79, 43.77], [3.05, -11.79, 42.19], [1.96, -9.91, 40.62], [0.87, -11.79, 39.89], [1.96, -9.91, 38.07], [0.87, -11.8, 37.36], [3.06, -11.81, 35.8], [1.96, -9.91, 34.32], [0.88, -11.79, 33.53], [1.96, -6.15, 50.91], [0.88, -8.03, 50.17], [3.05, -8.02, 48.58], [1.96, -6.15, 47.01], [0.88, -8.03, 46.26], [1.96, -6.15, 44.49], [0.88, -8.03, 43.77], [3.05, -8.03, 42.19], [1.96, -6.15, 40.62], [0.87, -8.03, 39.89], [1.97, -6.14, 38.11], [0.88, -8.02, 37.37], [3.05, -8.01, 35.78], [1.99, -6.13, 34.11], [0.9, -8.06, 33.48]], "largest_force_eV_per_A": 0.074}, "notes_on_the_results": {"warnings": ["PbSe's bare levels, and so the dipole, are those of its partly filled plane, and may be far from a real surface's. So may the line-up, where the crystals hardly bond.", "Spin–orbit coupling may close or invert PbSe's gap, so its edges may be out by a few tenths of an eV.", "In the slab of La₂O₃, the elements' potentials have shifted from the bulk's by amounts that differ by 0.40 eV, and their mean places its edges.", "The comparison with measurements had no search of the whole zone, and took every spin–orbit shift from r²SCAN, so it doesn't test how the edges of PbSe are found here."]}, "run_times": ["structure search with the learned potential PET-MAD and D3 (204 atoms): 239 s on 16 vCPUs (Intel Xeon).", "r²SCAN+rVV10 potentials and edges of a bulk crystal in our DFT code, 2 runs (2 to 5 atoms): 4 to 6 s each on 16 vCPUs (AMD EPYC).", "HSE06 band edges of a bulk crystal in our DFT code, 2 runs (2 to 5 atoms): 6 to 7 s each on 16 vCPUs (AMD EPYC).", "r²SCAN+rVV10 relaxation of a slab in our DFT code, 3 runs (84 to 204 atoms): 177 to 1,804 s each on 16 vCPUs (AMD EPYC, Intel Xeon).", "r²SCAN+rVV10 single point of a slab in our DFT code, 3 runs (84 to 204 atoms): 88 to 446 s each on 16 vCPUs (AMD EPYC).", "HSE06 band edges of PbSe, at listed points and over the zone, in our DFT code (2 atoms): 9 s on 16 vCPUs (Intel Xeon).", "HSE06 band edges of PbSe over the zone, without and with spin–orbit coupling, each started from r²SCAN, in our DFT code (2 atoms): 41 s on 16 vCPUs (Intel Xeon).", "HSE06 band edges of La₂O₃, at listed points and over the zone, in our DFT code (5 atoms): 16 s on 16 vCPUs (Intel Xeon)."]}